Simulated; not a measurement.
{"material": "amorphous Si₁₄Ga₁₃Te₇₃", "family": "chalcogenide glasses", "design": {"Ge": 0, "As": 0, "Sb": 0, "Si": 14, "Ga": 13, "chalcogens": {"Te": 100}}, "nominal_atomic_percent": {"Si": 14, "Ga": 13, "Te": 73.0}, "method": "One small cell of this glass, which a learned potential quenched from the melt. r²SCAN-D3 in the DFT code relaxed the atoms without spin, in a cell whose volume the potential had set, and HSE06 was run on the result. A gap lies between a cell's highest filled and lowest empty levels at Γ. The gap without tail states leaves about four orbitals per hundred atoms out of each band. The formation energy is from the elements' crystals, with no correction. The quench is many orders of magnitude faster than any real melt's, and the glass has no hydrogen or pores, so a deposited film may be denser or lighter. This composition may crystallise or unmix when it is really melted. In tests r²SCAN-D3 lowered the potential's resting cells by 20 to 75 meV/atom, so the potential's structures are approximate.", "check_against_measurements": "None of these values has been checked against measurements.", "atoms_in_the_cell": {"Ga": 10, "Si": 11, "Te": 57}, "shows_crystalline_order": false, "formation_energy_ev_per_atom": -0.062, "r2scan_gap_ev": 0.512, "r2scan_gap_without_tail_states_ev": 0.973, "hse06_gap_ev": 0.808, "hse06_gap_without_tail_states_ev": 1.323, "relaxation": {"converged": true, "steps": 26, "energy_change_ev": -2.901, "largest_force_left_ev_per_angstrom": 0.041}, "structure_from_the_learned_potential": {"cubic_cell_side_angstrom": 14.085, "positions_angstrom": {"Ga": [[7.102, 1.07, 5.863], [0.425, 13.481, 3.091], [9.454, 7.822, 1.925], [0.02, 1.111, 12.578], [9.806, 2.048, 3.043], [9.166, 12.003, 9.576], [2.852, 5.819, 13.77], [3.784, 6.764, 5.215], [4.687, 8.234, 11.209], [6.58, 0.542, 8.154]], "Si": [[0.486, 5.2, 6.77], [13.907, 13.915, 6.898], [7.103, 11.611, 6.306], [11.183, 6.525, 5.744], [12.961, 7.895, 5.124], [2.581, 1.982, 0.465], [12.979, 9.542, 2.306], [13.21, 12.493, 9.797], [8.63, 4.164, 0.132], [5.863, 3.975, 7.419], [6.227, 9.082, 3.681]], "Te": [[9.515, 11.781, 6.998], [9.717, 0.134, 13.359], [0.317, 5.426, 13.12], [12.47, 0.641, 8.856], [0.174, 1.52, 1.218], [0.494, 12.684, 11.893], [4.923, 2.33, 9.085], [6.87, 8.628, 9.708], [4.803, 6.239, 7.645], [7.473, 12.797, 0.021], [3.921, 14.023, 1.138], [3.681, 4.021, 1.448], [12.55, 13.945, 4.776], [11.464, 8.718, 0.468], [11.193, 3.985, 0.045], [11.386, 10.942, 10.537], [2.357, 2.208, 12.046], [2.734, 9.232, 5.28], [4.219, 5.687, 11.525], [0.329, 7.718, 7.212], [10.157, 7.739, 7.731], [5.428, 0.071, 12.878], [1.238, 3.874, 8.772], [7.731, 5.408, 10.467], [0.474, 11.325, 1.517], [8.373, 4.098, 7.957], [7.722, 6.545, 0.242], [5.349, 12.33, 7.975], [7.55, 2.796, 1.945], [9.55, 1.93, 5.67], [0.936, 6.312, 10.572], [7.768, 3.12, 12.08], [2.85, 8.247, 0.717], [3.045, 9.712, 9.785], [11.671, 6.618, 9.742], [9.289, 6.273, 4.12], [11.996, 2.318, 11.597], [12.239, 4.282, 6.281], [4.227, 10.621, 3.417], [7.5, 10.773, 11.255], [0.409, 11.613, 7.77], [8.128, 10.055, 2.39], [8.508, 0.403, 9.906], [11.945, 10.129, 4.549], [5.583, 3.05, 5.093], [0.078, 7.364, 2.973], [1.825, 1.33, 6.623], [5.552, 6.696, 3.237], [10.789, 14.002, 1.844], [4.975, 9.431, 13.522], [0.835, 9.217, 11.276], [11.602, 3.996, 2.796], [1.992, 4.848, 4.775], [6.878, 13.095, 4.272], [2.691, 13.949, 4.38], [9.877, 6.876, 11.873], [6.869, 9.105, 6.116]]}}, "structure_relaxed_by_dft": {"cubic_cell_side_angstrom": 14.085, "positions_angstrom": {"Ga": [[6.863, 0.877, 5.962], [0.321, 13.629, 3.274], [9.703, 7.939, 1.674], [0.168, 1.16, 12.572], [9.611, 2.128, 3.242], [9.334, 12.265, 9.599], [2.64, 6.05, 13.661], [3.848, 6.714, 5.055], [4.702, 8.32, 11.016], [6.797, 0.636, 8.388]], "Si": [[0.775, 5.079, 6.687], [13.894, 13.958, 7.09], [7.322, 11.514, 6.392], [11.622, 6.438, 5.621], [13.344, 7.878, 5.051], [2.612, 2.277, 0.588], [13.131, 9.703, 2.364], [12.975, 12.522, 10.07], [8.465, 4.311, 0.259], [5.609, 3.856, 7.038], [6.353, 9.003, 3.721]], "Te": [[9.686, 11.985, 7.056], [9.4, 0.125, 13.855], [0.107, 5.578, 13.005], [12.186, 0.663, 9.013], [0.167, 1.656, 1.249], [0.788, 12.906, 11.629], [5.335, 2.664, 9.255], [7.12, 8.417, 10.068], [4.718, 6.144, 7.48], [7.222, 12.513, 14.079], [3.95, 0.278, 1.398], [3.64, 4.448, 1.371], [12.504, 0.167, 4.966], [11.582, 9.226, 0.447], [11.02, 4.134, 14.063], [11.148, 11.22, 11.119], [2.534, 2.279, 12.186], [2.876, 9.202, 5.337], [3.823, 5.857, 11.264], [0.643, 7.598, 7.202], [10.615, 7.43, 7.732], [5.149, 13.968, 13.0], [1.344, 3.736, 8.732], [7.821, 4.713, 10.336], [0.325, 11.7, 1.505], [7.974, 4.578, 6.514], [7.982, 6.771, 0.064], [5.579, 12.169, 8.202], [7.481, 3.229, 2.282], [9.288, 2.161, 5.896], [0.903, 6.189, 10.428], [7.026, 3.277, 12.608], [2.616, 8.695, 0.255], [2.978, 9.872, 9.778], [11.709, 5.502, 9.435], [9.99, 6.011, 3.661], [12.143, 2.267, 11.413], [12.522, 4.139, 6.127], [4.174, 10.29, 3.181], [6.98, 11.173, 10.447], [13.824, 11.547, 7.885], [8.344, 9.979, 2.524], [8.509, 0.511, 10.318], [12.208, 10.092, 4.698], [4.902, 2.424, 5.128], [0.28, 7.472, 2.795], [2.036, 1.016, 6.809], [5.793, 6.618, 3.285], [10.404, 13.919, 2.305], [5.024, 9.408, 13.388], [1.072, 9.075, 11.526], [11.695, 3.857, 2.753], [2.016, 4.835, 4.53], [6.674, 12.884, 4.406], [2.49, 13.348, 4.677], [9.946, 6.197, 11.571], [6.956, 9.03, 6.173]]}}, "run_times": ["a learned potential's quench at 0.5 K/ps in LAMMPS, 4 melts to a run, 4 runs (400 atoms): 4,143 to 4,205 s each on 4 vCPUs (AMD EPYC).", "a learned potential's quench of 6 small cells in LAMMPS (78 atoms): 172 s on 4 vCPUs (AMD EPYC).", "r²SCAN-D3 relaxation, 6 runs (78 atoms): 309 to 620 s each on 16 vCPUs (Intel Xeon).", "r²SCAN-D3 single point, 6 runs (78 atoms): 13 to 48 s each on 16 vCPUs (Intel Xeon).", "HSE06 single point, 6 runs (78 atoms): 45 to 85 s each on 16 vCPUs (Intel Xeon)."]}